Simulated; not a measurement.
{"material": "C2/c SnNb₂O₆(100) on Cmc2₁ Si₂N₂O(100)", "family": "junctions of semiconductors and insulators", "design": {"substrate": "Si2N2O", "film": "SnNb2O6", "fit": 1}, "method": "One abrupt interface between two stoichiometric slabs in vacuum, at 0 K, with the film strained to the substrate. Indices are on the axes of each space group's standard setting. Each crystal was relaxed beforehand in r²SCAN+rVV10 in VASP. The learned potential PET-MAD ranked its faces and endings, and with D3 chose the arrangement, and but for magnetic metals and some other magnets set the film's thinning and inner displacements and each slab's far face, which DFT holds as they are. r²SCAN+rVV10 in our DFT code (PAW, 480 eV, dipole correction) relaxed up to 6 Å on each side of the interface, and the same atoms of each slab alone, for up to three pairs of endings. The values are those of the pair with the highest work of separation less the cost of its two cuts, which is the potential's. That pair's bare substrate is then looked up in a table, made once beforehand, of the slabs that this library's calculations relaxed for the same cut of that face. The lowest in the same cell and on the same k-mesh is taken, unless one on another mesh, or in a smaller cell that tiles this one, is clearly lower. Any with more paired anions is passed over. The table's slab is run as it stands, in this cell and on this k-mesh, and here it's 0.39 J/m² lower than the search's own. So the work of separation, the substrate's bare levels and the dipole are that slab's. The bare film is the search's own, and may not be its lowest. The field that carries the joined cell's band edges to the interface is still fitted with the search's own slab. Band edges are those of the unstrained bulk crystals in HSE06, plus any spin–orbit shift, lined up by the atoms' potentials in each slab's middle, and followed to the interface along any field there. The spin–orbit shifts of SnNb₂O₆ are from r²SCAN in VASP.", "check_against_measurements": {"summary": "The valence offsets were compared with published measurements on 103 pairs, whatever face was measured, and the conduction offsets on 40, many of them derived from measured gaps. They were 0.91 and 0.93 eV off (root mean square). Half of the valence offsets were within 0.38 eV, but 19 missed by over 1 eV, and the worst by 3.9 eV. Sorted afterwards, those with a face that is said to be made neutral by a partly filled plane, or with a warning of a field, did no better than predicting no change, and those with a gap of over 6 eV were about 1.2 eV off. The work and the dipole are unchecked. About a fifth of the library was added after this comparison: most of its magnets, ordered alloys and semimetals, every crystal of over 24 atoms, and those with Pr, Nd or a noble gas.", "properties": {"valence offset": {"bar": "missed, with a mean error in a change of 0.92 eV, against a bar of 0.35 and 1.76 for predicting no change", "least_change_taken_as_resolved": "0.95 eV"}, "conduction offset": {"bar": "missed, with a mean error in a change of 0.70 eV, against a bar of 0.35 and 1.42 for predicting no change", "least_change_taken_as_resolved": "0.95 eV"}}}, "known_limit": "Our DFT code often warns that a k-mesh, which is shifted off Γ, lacks the crystal's symmetry. For 107 bulk crystals with that warning, the HSE06 gaps were within 0.1 eV of VASP's. Its effect on the slabs is untested.", "warnings": ["Nothing tests how far the two crystals would react in time, or whether this interface could be grown. Other faces, endings or oxygen contents can give very different values."], "caution": "Some of these results are doubtful; see the notes after them.", "substrate": {"formula": "Si2N2O", "space_group": "Cmc2_1", "lattice_lengths_A": [8.874, 5.489, 4.849], "face": "(100)", "cells_in_the_ending": 1, "outer_planes_before_relaxing": "O, Si₂ at 1.6 Å, N₂ at 1.9 Å, N₂ at 2.5 Å (the cut goes through a plane of O₂, and leaves it partly filled, with O)", "on_the_relaxed_bare_face": "each element's outermost atom lies at a depth of 0.0 Å for O, 1.2 Å for Si and 1.4 Å for N", "hse06_gap_eV": 6.65, "r2scan_rvv10_gap_without_spin_orbit_coupling_eV": 5.54, "spin_orbit_coupling_included": false, "bare_ionisation_energy_eV": 8.06, "bare_electron_affinity_eV": 1.41}, "film": {"formula": "SnNb2O6", "space_group": "C2/c", "lattice_lengths_A": [17.081, 4.876, 5.55], "face": "(100)", "cells_in_the_ending": 1, "outer_planes_before_relaxing": "Sn, O₂ at 1.2 Å, O₂ at 2.4 Å, Nb₂ at 2.9 Å (the cut goes through a plane of Sn₂, and leaves it partly filled, with Sn)", "on_the_relaxed_bare_face": "each element's outermost atom lies at a depth of 0.0 Å for Sn, 0.8 Å for O and 2.4 Å for Nb", "note": "The lattice lengths are the unstrained crystal's, and the bare levels the strained film's.", "hse06_gap_eV": 2.48, "r2scan_rvv10_gap_without_spin_orbit_coupling_eV": 1.91, "spin_orbit_coupling_included": true, "bare_ionisation_energy_eV": 5.52, "bare_electron_affinity_eV": 3.04}, "fit": "1 cell of SnNb₂O₆(100) on 1 of Si₂N₂O(100), with [010] along [001], in 26.6 Å² and 104 atoms; the film is strained by −0.6% and −1.1% in the plane and +0.6% along its normal", "values": {"valence_offset_eV": 2.96, "conduction_offset_eV": -1.21, "work_of_separation_J_per_m2": 1.08, "shortest_distance_across_A": 2.07, "interface_dipole_eV": 0.41, "alignment": "straddling (type I), with the lower conduction edge in SnNb₂O₆ and the higher valence edge in SnNb₂O₆"}, "standard_errors": {}, "definitions": {"valence_offset_eV": "The film's valence edge less the substrate's.", "conduction_offset_eV": "The film's conduction edge less the substrate's.", "work_of_separation_J_per_m2": "The energy to part the interface into two relaxed slabs, with the film still strained.", "shortest_distance_across_A": "The shortest distance between an atom of the substrate and one of the film.", "interface_dipole_eV": "How far joining raises the film's levels against the substrate's, from where a common vacuum level puts them."}, "search": ["the learned potential PET-MAD, with D3's dispersion, relaxed 32 placings, and has a work of separation of 1.43 J/m² for this one, against its own bare slabs", "Si₂N₂O ends, before relaxing and in one cell of its face, in O, Si₂ at 1.6 Å, N₂ at 1.9 Å, N₂ at 2.5 Å (the cut goes through a plane of O₂, and leaves it partly filled, with O)", "SnNb₂O₆ ends, before relaxing and in one cell of its face, in Sn, O₂ at 1.2 Å, O₂ at 2.4 Å, Nb₂ at 2.9 Å (the cut goes through a plane of Sn₂, and leaves it partly filled, with Sn)"], "other_endings": [], "bonding": "shortest distance across 2.07 Å (Sn–O, the film's atom first); contacts within 1.17 times their covalent radii and 0.7 Å of both atoms' shortest: Sn–O 3.8 per nm² at 2.07 Å, Sn–Si 3.8 per nm² at 2.61 Å", "structure": {"cell_A": [[4.849, 0.0, 0.0], [0.0, 5.489, 0.0], [0.0, 0.0, 64.0]], "symbols": "O Si Si N N N N Si Si O O Si Si N N N N Si Si O O Si Si N N N N Si Si O O Si Si N N N N Si Si O O Si Si N N N N Si Si O Sn O O O O Nb Nb O O O O Nb Nb O O O O Sn Sn O O O O Nb Nb O O O O Nb Nb O O O O Sn Sn O O O O Nb Nb O O O O Nb Nb O O O O Sn", "substrate_atoms": 50, "positions_from_the_learned_potential_A": [[0.34, 1.61, 7.7], [0.06, 1.88, 9.17], [2.4, 3.49, 9.73], [3.22, 2.06, 9.74], [0.76, 3.45, 9.76], [0.75, 0.74, 10.36], [3.2, 4.84, 10.26], [2.41, 0.85, 10.66], [0.03, 4.72, 10.67], [0.22, 4.32, 12.23], [2.71, 1.15, 12.23], [4.85, 4.66, 13.8], [2.42, 0.83, 13.8], [3.17, 4.81, 14.16], [0.75, 0.68, 14.16], [0.75, 3.43, 14.74], [3.17, 2.06, 14.74], [2.42, 3.57, 15.1], [4.85, 1.91, 15.1], [0.25, 1.57, 16.67], [2.68, 3.92, 16.67], [4.85, 1.91, 18.24], [2.42, 3.57, 18.24], [3.17, 2.06, 18.6], [0.75, 3.43, 18.6], [0.75, 0.68, 19.18], [3.17, 4.81, 19.18], [2.42, 0.83, 19.54], [4.85, 4.66, 19.54], [0.25, 4.32, 21.11], [2.68, 1.17, 21.11], [4.85, 4.66, 22.68], [2.42, 0.83, 22.68], [3.17, 4.81, 23.04], [0.75, 0.68, 23.04], [0.75, 3.43, 23.61], [3.17, 2.06, 23.61], [2.42, 3.57, 23.98], [4.85, 1.91, 23.98], [0.27, 1.65, 25.56], [2.66, 3.87, 25.55], [0.07, 1.95, 27.14], [2.5, 3.57, 27.13], [3.26, 2.09, 27.55], [0.84, 3.43, 27.59], [0.86, 0.71, 28.02], [3.28, 4.85, 27.93], [2.52, 0.83, 28.48], [0.06, 4.73, 28.38], [2.77, 0.87, 30.05], [0.28, 1.47, 56.3], [1.28, 5.27, 55.53], [1.88, 2.45, 55.4], [4.26, 3.51, 54.35], [4.05, 0.88, 54.45], [0.57, 4.86, 53.89], [2.8, 2.2, 53.85], [1.46, 1.13, 52.95], [2.0, 3.9, 52.97], [4.41, 5.08, 51.97], [3.86, 2.32, 51.92], [0.45, 1.35, 51.06], [3.0, 4.09, 51.06], [1.52, 2.77, 50.59], [1.93, 0.02, 50.6], [4.52, 0.91, 49.4], [3.77, 3.66, 49.4], [3.0, 1.8, 48.15], [0.45, 4.54, 48.15], [3.77, 5.42, 46.91], [4.53, 2.68, 46.91], [1.93, 3.58, 45.7], [1.52, 0.83, 45.7], [3.0, 4.99, 45.25], [0.45, 2.25, 45.25], [3.83, 1.32, 44.38], [4.47, 4.06, 44.38], [2.04, 5.18, 43.33], [1.41, 2.43, 43.33], [2.88, 1.5, 42.47], [0.57, 4.24, 42.47], [3.95, 2.92, 42.01], [4.35, 0.17, 42.01], [2.1, 1.06, 40.81], [1.35, 3.81, 40.81], [0.58, 1.95, 39.56], [2.87, 4.69, 39.56], [1.35, 0.08, 38.32], [2.1, 2.83, 38.32], [4.35, 3.72, 37.11], [3.95, 0.98, 37.12], [0.57, 5.14, 36.64], [2.88, 2.4, 36.65], [1.39, 1.49, 35.81], [2.06, 4.22, 35.83], [4.5, 5.3, 34.73], [3.82, 2.55, 34.72], [0.49, 1.63, 33.87], [2.98, 4.35, 33.89], [1.45, 3.13, 33.48], [2.03, 0.37, 33.53], [4.74, 1.22, 32.14], [3.66, 4.03, 32.15], [4.36, 5.31, 30.86]], "relaxed_positions_A": [[0.34, 1.61, 7.7], [0.06, 1.88, 9.17], [2.4, 3.49, 9.73], [3.22, 2.06, 9.74], [0.76, 3.45, 9.76], [0.75, 0.74, 10.36], [3.2, 4.84, 10.26], [2.41, 0.85, 10.66], [0.03, 4.72, 10.67], [0.22, 4.32, 12.23], [2.71, 1.15, 12.23], [4.85, 4.66, 13.8], [2.42, 0.83, 13.8], [3.17, 4.81, 14.16], [0.75, 0.68, 14.16], [0.75, 3.43, 14.74], [3.17, 2.06, 14.74], [2.42, 3.57, 15.1], [4.85, 1.91, 15.1], [0.25, 1.57, 16.67], [2.68, 3.92, 16.67], [4.85, 1.91, 18.24], [2.42, 3.57, 18.24], [3.17, 2.06, 18.6], [0.75, 3.43, 18.6], [0.75, 0.68, 19.18], [3.17, 4.81, 19.18], [2.42, 0.83, 19.54], [4.85, 4.66, 19.54], [0.25, 4.32, 21.11], [2.68, 1.17, 21.11], [4.85, 4.66, 22.68], [2.42, 0.83, 22.68], [3.17, 4.81, 23.04], [0.75, 0.68, 23.04], [0.75, 3.43, 23.61], [3.17, 2.06, 23.61], [2.42, 3.57, 23.98], [4.85, 1.91, 23.98], [0.28, 1.64, 25.56], [2.67, 3.88, 25.54], [0.08, 1.95, 27.14], [2.51, 3.58, 27.12], [3.27, 2.1, 27.55], [0.85, 3.44, 27.58], [0.87, 0.72, 28.03], [3.29, 4.86, 27.92], [2.53, 0.83, 28.48], [0.07, 4.73, 28.4], [2.78, 0.85, 30.06], [0.27, 1.47, 56.29], [1.27, 5.28, 55.52], [1.88, 2.45, 55.39], [4.26, 3.52, 54.35], [4.05, 0.88, 54.44], [0.57, 4.86, 53.88], [2.8, 2.2, 53.84], [1.45, 1.13, 52.94], [2.0, 3.9, 52.96], [4.4, 5.08, 51.97], [3.86, 2.32, 51.91], [0.45, 1.35, 51.05], [3.0, 4.1, 51.05], [1.52, 2.77, 50.59], [1.92, 0.02, 50.59], [4.52, 0.91, 49.39], [3.77, 3.66, 49.39], [3.0, 1.8, 48.15], [0.45, 4.54, 48.15], [3.77, 5.43, 46.9], [4.52, 2.69, 46.9], [1.92, 3.58, 45.7], [1.52, 0.83, 45.7], [3.0, 5.0, 45.24], [0.45, 2.25, 45.24], [3.83, 1.33, 44.38], [4.46, 4.07, 44.37], [2.04, 5.18, 43.32], [1.4, 2.43, 43.32], [2.87, 1.5, 42.46], [0.57, 4.24, 42.46], [3.94, 2.92, 42.0], [4.35, 0.17, 42.0], [2.1, 1.06, 40.8], [1.35, 3.81, 40.8], [0.57, 1.95, 39.56], [2.87, 4.69, 39.56], [1.34, 0.08, 38.31], [2.1, 2.83, 38.31], [4.35, 3.73, 37.11], [3.94, 0.98, 37.11], [0.56, 5.16, 36.65], [2.88, 2.42, 36.65], [1.39, 1.48, 35.79], [2.06, 4.22, 35.81], [4.49, 5.3, 34.72], [3.81, 2.55, 34.72], [0.48, 1.64, 33.88], [2.98, 4.36, 33.9], [1.44, 3.13, 33.48], [2.02, 0.37, 33.5], [4.73, 1.23, 32.14], [3.66, 4.0, 32.16], [4.36, 5.29, 30.88]], "largest_force_eV_per_A": 0.021}, "notes_on_the_results": {"warnings": ["Alone, the slab of Si₂N₂O has states deep in its gap, as a face that isn't fully reconstructed does. Its bare levels, the dipole and the work may therefore be far from a real surface's, and so may the line-up where the crystals hardly bond.", "SnNb₂O₆'s bare levels, and so the dipole, are those of its partly filled plane, and may be far from a real surface's. So may the line-up, where the crystals hardly bond.", "Alone, the slab of Si₂N₂O has rearranged, moving an atom of O by 1.6 Å. Its bare levels are that slab's, and the work is measured against it.", "The method joins the film to the table's slab again only where under 0.5 J/m² of work is left, so this joined cell is the search's own, and may not be the lowest. A lower one would have a higher work, and could have another line-up and dipole.", "The comparison with measurements had each search's own bare slabs and joined cell, so it doesn't test a work that is found this way."]}, "run_times": ["structure search with the learned potential PET-MAD and D3 (104 atoms): 278 s on 16 vCPUs (AMD EPYC).", "r²SCAN+rVV10 potentials and edges of a bulk crystal in our DFT code, 2 runs (10 to 18 atoms): 12 to 25 s each on 16 vCPUs (AMD EPYC, Intel Xeon).", "HSE06 band edges of a bulk crystal in our DFT code (10 atoms): 7 s on 16 vCPUs (AMD EPYC).", "HSE06 band edges of a bulk crystal in our DFT code (18 atoms): 12 s on 60 vCPUs (AMD EPYC).", "r²SCAN+rVV10 relaxation of a slab in our DFT code, 3 runs (50 to 104 atoms): 80 to 368 s each on 16 vCPUs (AMD EPYC, Intel Xeon).", "r²SCAN+rVV10 single point of a slab in our DFT code, 3 runs (50 to 104 atoms): 19 to 88 s each on 16 vCPUs (AMD EPYC, Intel Xeon).", "r²SCAN+rVV10 single point of the table's slab in our DFT code (50 atoms): 23 s on 16 vCPUs (AMD EPYC).", "HSE06 band edges of Si₂N₂O, at listed points and over the zone, in our DFT code (10 atoms): 11 s on 16 vCPUs (AMD EPYC).", "HSE06 band edges of SnNb₂O₆, at listed points and over the zone, in our DFT code (18 atoms): 18 s on 16 vCPUs (AMD EPYC)."]}